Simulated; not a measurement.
{"formula": "Sc2WO6", "space_group": "P321", "property": "orbital make-up of the electronic states", "method": {"name": "r²SCAN, with Löwdin's projections of the states", "program": "our DFT code", "known_error": "In our tests on 61 crystals, our DFT code and VASP agreed within 0.05 eV on a centre and 1 point on a share nine times in ten, but another choice of orbitals often changes a share by 10 to 60% of itself, and typically moves a centre by 0.1 eV, or by 0.3 for an early metal's d and 0.7 for a metal's p."}, "notes": ["Our DFT code projects the states on free atoms' orbitals, made orthogonal by Löwdin's method, and our own script averages over energy, so counts and shares are approximate.", "A shell's centre is the mean energy of the middle 80% of its filled states, over all its element's atoms, and its marks are the means around their 10% and 90% points. Its count includes its share of the bonds, so a formally empty shell has one too.", "What a shell has below the lowest energy that is counted, as in the 2s bands of N, O and F, is left out, so its count can be short.", "Energies are from the valence-band top, and states are counted down to −12 eV. A shell may have gaps between its marks, so its centre is a mean and needn't be a level. Weight in a distant band can pull a mark far out, and the centre too.", "The shares of the highest filled and the lowest empty state are means over any states that are degenerate with them. Those within 0.3 eV can differ, since a flatter band nearby can outweigh that state.", "The rest of the states lies in shells that aren't named, such as most elements' outer s, or in no orbital, as between the atoms. Most metals' empty p shells aren't projected on, so their neighbours' counts and shares take in part of that weight.", "The d shell of Sc is wide enough to take in part of the neighbours' states, so its weight in the filled states can be too high.", "These states are calculated without spin–orbit coupling, which would split W 5d.", "The remaining notes are on the crystal's structure and ground state.", "In a wide-gap oxide of Ti, V, Nb, Ta, Mo or W, the gap in r²SCAN is typically 0 to 15% below the measured edge of absorption, by our tests."], "values": {"filled_shells": {"Sc 3d": {"electrons_per_atom": 1.1, "centre_eV": -2.59, "lower_mark_eV": -4.5, "upper_mark_eV": -0.8}, "W 5d": {"electrons_per_atom": 3.0, "centre_eV": -4.19, "lower_mark_eV": -4.8, "upper_mark_eV": -2.5}, "O 2p": {"electrons_per_atom": 4.9, "centre_eV": -2.08, "lower_mark_eV": -4.4, "upper_mark_eV": -0.4}}, "shares_within_0.3_eV_of_the_valence_band_top_percent": {"O 2p": 96, "Sc 3d": 3, "W 5d": 1, "the rest": 1}, "shares_within_0.3_eV_of_the_conduction_band_bottom_percent": {"W 5d": 59, "Sc 3d": 19, "O 2p": 19, "the rest": 3}, "shares_of_the_highest_filled_state_percent": {"O 2p": 98, "Sc 3d": 1, "the rest": 1}, "shares_of_the_lowest_empty_state_percent": {"W 5d": 63, "Sc 3d": 19, "O 2p": 14, "the rest": 4}}, "structure": {"cell": {"a": 8.737, "c": 4.773}, "sites": [["Sc", "3e", 0.3665, 0, 0], ["Sc", "3f", 0.7027, 0, 0.5], ["W", "1a", 0, 0, 0], ["W", "2d", "1/3", "2/3", 0.4995], ["O", "6g", 0.0891, 0.2094, 0.2226], ["O", "6g", 0.1245, 0.5805, 0.2746], ["O", "6g", 0.2229, 0.4568, 0.7248]], "relaxed_in": "r²SCAN", "starting_structure": "a guess, made by putting other elements into another crystal's structure, and relaxing or resizing it with learned potentials"}, "ground_state": {"method": "r²SCAN", "program": "our DFT code", "energy_above_hull_meV_per_atom": 0, "magnetic_order": "none"}, "run_times": {"this_property": ["Our DFT code, r²SCAN single point with density of states (27 atoms, 96 k-points, 768-point k-mesh for the density of states): 46 s on 16 vCPUs (AMD EPYC)."]}}